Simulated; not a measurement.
{"formula": "ZrPt", "space_group": "Cmcm", "property": "orbital make-up of the electronic states", "method": {"name": "r²SCAN, with Löwdin's projections of the states", "program": "our DFT code", "known_error": "In our tests on 61 crystals, our DFT code and VASP agreed within 0.05 eV on a centre and 1 point on a share nine times in ten, but another choice of orbitals often changes a share by 10 to 60% of itself, and typically moves a centre by 0.1 eV, or by 0.3 for an early metal's d and 0.7 for a metal's p."}, "notes": ["Our DFT code projects the states on free atoms' orbitals, made orthogonal by Löwdin's method, and our own script averages over energy, so counts and shares are approximate.", "A shell's centre is the mean energy of the middle 80% of its filled states, over all its element's atoms, and its marks are the means around their 10% and 90% points. Its count includes its share of the bonds, so a formally empty shell has one too.", "Energies are from the Fermi level, and states are counted down to −12 eV, or −17 for Zr 4d. A shell may have gaps between its marks, so its centre is a mean and needn't be a level. Weight in a distant band can pull a mark far out, and the centre too.", "Densities of states are of both spins, and are converged to about 5%, except beside narrow peaks and in dips. Those at the Fermi level are averaged over about 0.1 eV, so beside a steep edge they take in its tail.", "The rest of the states lies in shells that aren't named, such as most elements' outer s, or in no orbital, as between the atoms. Most metals' empty p shells aren't projected on, so their neighbours' counts and shares take in part of that weight.", "These states are calculated without spin–orbit coupling, which would split Pt 5d."], "values": {"filled_shells": {"Zr 4d": {"electrons_per_atom": 2.9, "centre_eV": -2.79, "lower_mark_eV": -5.6, "upper_mark_eV": -0.4}, "Pt 5d": {"electrons_per_atom": 8.9, "centre_eV": -4.1, "lower_mark_eV": -5.4, "upper_mark_eV": -2.7}}, "states_at_the_fermi_level_per_eV_per_atom": 0.38, "mean_states_per_eV_per_atom_in_ranges_from_the_fermi_level": {"−1.5 to 0 eV": 0.6, "−0.3 to 0 eV": 0.39, "0 to 0.3 eV": 0.44, "0 to 1.5 eV": 0.82}, "shares_at_the_fermi_level_percent": {"Zr 4d": 62, "Pt 5d": 12, "the rest": 26}, "states_at_the_fermi_level_per_eV_per_atom_of_its_element": {"Zr 4d": 0.47, "Pt 5d": 0.095}}, "structure": {"cell": {"a": 3.442, "b": 10.397, "c": 4.279}, "sites": [["Zr", "4c", 0, 0.1411, 0.25], ["Pt", "4c", 0, 0.4077, 0.25]], "relaxed_in": "r²SCAN", "starting_structure": "a guess, made by putting other elements into a known structure and scaling its cell"}, "ground_state": {"method": "r²SCAN", "program": "our DFT code", "energy_above_hull_meV_per_atom": 0, "magnetic_order": "none"}, "notes_on_the_results": {"notes": ["Within 1.5 eV of the Fermi level the density of states, per eV and atom and averaged over about 0.1 eV, is highest (1.24) at +1.00 eV. Within 1.5 eV of the Fermi level it is lowest (0.28) at the lower end of that range.", "The remaining notes are on the crystal's structure and ground state.", "The crystal's relaxation began in space group P2_1/m with 4 atoms in the primitive cell, and ended within 0.03 Å of the higher symmetry of space group Cmcm."]}, "run_times": {"this_property": ["Our DFT code, r²SCAN single point with density of states (4 atoms, 616 k-points, 3,900-point k-mesh for the density of states): 22 s on 16 vCPUs (Intel Xeon)."]}}